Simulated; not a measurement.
{"reaction": "SiH4 + OH → SiH3 + H2O", "what": "Abstraction in the gas: OH takes H from Si.", "about": "One reaction of two uncharged molecules in the gas. The first is a precursor for atomic layer or chemical vapour deposition, a fragment of one or the product of its earlier exchanges, and the other a co-reactant, etchant, by-product or radical that it may meet. Such reactions run where doses overlap, and are only analogues of those on a surface. The reaction was listed by rule, so the same pair may react faster in another way, and its molecules may never have been made. Each is taken as a monomer, though some, such as BH3 and many of Al's, dimerise. Formulas show which atoms are joined, and no multiple bonds.", "method": {"program": "PySCF 2.15.1, in Gaussian basis sets with density fitting. Elements beyond Kr have scalar-relativistic core potentials, and lighter ones no relativity.", "search": "The learned potential OrbMol-v2 searched each molecule's shapes, conformers and spins. It sought the path from random guesses with the bonds half made, and by drawing the free molecules together, and followed each saddle down on both sides. Isomers of one complex are taken to interconvert freely.", "structures": "The lowest few forms of each molecule and the lowest path's saddles were relaxed in ωB97X-D3(BJ), in def2-TZVP with def2-SVP on C and H. So were that path's intermediates, and the reactants' complex and the deepest one where the potential binds them by over 34 kJ/mol, in one whole spin. That functional also gave the harmonic vibrations (by finite differences), the dipoles, the Mayer bond orders and the Hirshfeld charges, whose free atoms are spherical, spin-restricted Hartree–Fock ones.", "energies": "Single points on those structures in def2-TZVPD, with no counterpoise correction. ωB97M-V is the main method, and each molecule has the spin that is lowest in it. Open shells are unrestricted, and so is a singlet saddle, pair's complex or molecule with a partly filled d shell, where ωB97X-D3(BJ) finds that lower. Those states were tested for stability only in that functional, from which the others start. The d⁰ molecules of Cr, Ru and Os were tested too, unless a doubt says otherwise, but are taken as open shells only where all four functionals prefer that by 8 kJ/mol or more, since exact exchange favours it. Other singlet molecules are restricted and untested. r²SCAN has no exact exchange, and usually puts barriers too low. Spin–orbit coupling is left out, but for the levels of free O, OH and halogen atoms, which are from separate first-order PBE0 runs in our DFT code.", "CCSD(T)": "On restricted Hartree–Fock orbitals with a frozen core, in def2-TZVPP, plus MP2's change on going to def2-QZVPP. It isn't extrapolated to a complete basis. Transition metals' outer s and p shells, and the d shells of Ga to Br and In to I, are correlated in these valence bases with no counterpoise correction, which overbinds their saddles and complexes (by up to 26 kJ/mol, or 39%, in a few tests in MP2).", "thermal_terms": "Ideal gases at 1 bar, of rigid rotors with unscaled harmonic vibrations, each in one conformer. The entropy of modes under about 100 cm⁻¹ is damped by Grimme's formula. All the methods share these terms.", "rates": "Transition-state theory from the free reactants over each saddle, with Eckart's tunnelling. That is in series with their meeting, as hard spheres 5 Å across, and with the products' parting, by detailed balance with such a meeting (or for a single product, with its falling apart at kT/h). They're forward rates, in the limit of high pressure, with any complex in a steady state. An error of 10 kJ/mol changes one eightfold at 300 °C. The shared entropies' error can be tenfold too, and isn't in the spread."}, "known_errors": ["Against measurements on small molecules, ωB97M-V missed three of our five marks. Its reaction enthalpies are off by 7 kJ/mol on average (8%) in 27 cases with no transition metal, which passed, and by 20 (24%) in 14 with one, which missed. Its 16 rates of abstraction are off threefold on average, which passed. Its 12 other rates are off twentyfold, and their changes between like cases by 106%, which missed. The worst are its only two of transition metals: Ti(NMe2)4 with NH3 is ten million times too slow, for no known reason, and Fe(CO)4 with H2, which changes spin, 20,000 times too fast. Its 20 activation energies are off by 7 kJ/mol (42%), which missed. In that order CCSD(T), which lacks that Ti case, is off by 6%, 16%, elevenfold, eightfold and 21%. Four more cases have no calculated rate. Nearly all the rates are of silanes and germanes, and none is of Mo, W, Ru, Rh or Ir, nor of an exchange between centres, a silylation, an addition to an oxo or a transfer of O.", "In 47 random cases with a rate, most of them small, a separate search from other random starts gave one over ten times higher in 1 (2%), by 300,000 times, and over ten times lower in 2.", "DFT refines only the potential's lowest saddle for a stage, unless that fails. "], "molecules": {"SiH4": {"spin": "singlet", "reacting_bonds": ["Si–H 1.48 Å, order 0.96"], "charges_e": ["Si +0.29"], "dipole_D": 0.0, "symmetry_number": 12}, "OH": {"spin": "doublet", "dipole_D": 1.75, "symmetry_number": 1}, "SiH3": {"spin": "doublet", "dipole_D": 0.01, "symmetry_number": 3}, "H2O": {"spin": "singlet", "reacting_bonds": ["O–H 0.96 Å, order 1.00"], "dipole_D": 2.05, "symmetry_number": 2}}, "reaction_enthalpy_at_298_K_kJ_mol": {"ωB97M-V": -102.6, "PW6B95-D3(BJ)": -105.6, "PBE0-D3(BJ)": -111.9, "r²SCAN-D4": -111.2, "CCSD(T)": -111.0, "range": "9.3 kJ/mol, 9% of their mean size", "signs": "agree"}, "of_which_zero_point_kJ_mol": 7.1, "reaction_entropy_at_298_K_J_mol_K": 17.5, "ωB97M-V_reaction_free_energy_at_1_bar_kJ_mol": {"100 °C": -109.1, "200 °C": -110.9, "300 °C": -112.6, "400 °C": -114.2}, "paths": [{"whole_spin": "doublet", "tries": 244, "path": "The lowest that one search found. A lower one may exist.", "another_search": "Those tries were in two searches, of which the other gave a path that DFT didn't confirm whole.", "stages": [{"no_barrier": "On the potential the free reactants can fall together into the products' complex with no barrier. ωB97X-D3(BJ) single points at 19 places on that approach, from +0 to -107 kJ/mol over those molecules in their lowest spins, show none over 4 kJ/mol, though one between two of them wouldn't show, and that functional and basis tend to bind more than ωB97M-V does."}]}], "rates": {"no_saddle": "The methods enter only by the reaction's free energy, so their agreement says nothing of the rate's error.", "°C": [100, 200, 300, 400], "log10_rate_constant_cm3_per_molecule_and_s": {"hard spheres": [-9.2, -9.1, -9.1, -9.1]}, "ωB97M-V_log10_chance_per_collision": [0.0, 0.0, 0.0, 0.0], "ωB97M-V_limited_at_300_°C_by": "the reactants' meeting, so this is only a ceiling, and the need to line up can make the real rate far lower"}, "run_times": ["search over shapes, conformers and spins, with the learned potential OrbMol-v2, 4 runs (2 to 5 atoms): 9 to 13 s each on 4 vCPUs (AMD EPYC, Intel Xeon).", "ωB97X-D3(BJ) relaxations and vibrations, and single points in four functionals, in PySCF, 4 runs (2 to 5 atoms): 7 to 24 s each on 4 vCPUs (AMD EPYC).", "search for a reaction's path, with the learned potential OrbMol-v2, 2 runs (7 atoms): 102 to 124 s each on 16 vCPUs (AMD EPYC, Intel Xeon).", "ωB97X-D3(BJ) saddle search and vibrations, and single points in four functionals, in PySCF (7 atoms): 336 s on 4 vCPUs (Intel Xeon).", "ωB97X-D3(BJ) single points along a path, in PySCF (7 atoms): 141 s on 4 vCPUs (Intel Xeon).", "CCSD(T) in a triple-zeta basis, and MP2 in that and a quadruple-zeta one, in PySCF, 4 runs (2 to 5 atoms): 5 to 38 s each on 4 vCPUs (AMD EPYC)."]}